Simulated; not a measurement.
{"series": "Local modes of B_Si–Li_i(0) across hosts", "what_changes": "the host", "about": "These values are gathered from the members' own records, and the series may have further members that aren't given here. A pair of members is compared in the methods that have both. The methods disagree on it if two put it in opposite orders, each by more than any stated margin, and it's otherwise too close to tell if one is within that margin. Signs are counted likewise. A percentage is null where the mean size is within the margin. Agreement between methods doesn't show that they're right.", "quantities": [{"quantity": "the harmonic wavenumber of the highest local vibrational mode of the defect's light atoms and their neighbours, in cm⁻¹", "methods_and_checks": ["Plane-wave PAW DFT in VASP, by finite displacements, in cells of 64 to 224 sites. Each method relaxes the defect itself, on one fixed lattice. A mode counts as local only outside the host's phonon bands, so a defect with none may still vibrate faster than one whose mode lies in a gap between them. Another method's value is for the mode that is highest in r²SCAN, though it may not be that method's own highest. It's r²SCAN's value times their ratio, which may be from a smaller cell or fewer k-points. A small v is a vacancy. For modes of heavier atoms, r²SCAN passed a check against 45 measured lines in semiconductors, with none in an oxide. It found no mode for one. Its harmonic values of the rest were 2.0% off on average and 9% at worst, and its changes between defects in one host were 8% off, with the right sign in 269 of the 270 that were over 3%. HSE06 was about 2% off, and PBEsol and RPBE 3 to 4% too low."], "members": [{"member": "silicon", "note": "In r²SCAN it lies 25% above the host's phonon bands. The light atom with the largest share is B (83%), which is nearest to Si at 2.09 Å and Si at 2.14 Å.", "r²SCAN": 650.0, "HSE06": 658.0, "PBEsol": 647.0, "RPBE": 650.0}, {"member": "α-quartz SiO₂", "note": "In r²SCAN it lies in the gap between the host's phonon bands, from 861 to 1062 cm⁻¹. It's mostly a motion of the atoms about the light ones.", "r²SCAN": 1030.0, "HSE06": 1047.0, "PBEsol": 1014.0, "RPBE": 993.0}], "agreement": {"margin": 10.0, "all methods": {"on_each_member's_sign": {"agree": 2, "disagree": 0}, "on_each_pair's_order": {"agree": 1, "disagree": 0}}, "HSE06 against r²SCAN": {"on_each_member's_sign": {"agree": 2, "disagree": 0}, "on_each_pair's_order": {"agree": 1, "disagree": 0}, "mean_difference": 12.5, "mean_absolute_difference_as_percent_of_the_mean_size": 1.5, "mean_absolute_difference_in_changes_between_members_as_percent_of_their_mean_size": 2.4}, "PBEsol against r²SCAN": {"on_each_member's_sign": {"agree": 2, "disagree": 0}, "on_each_pair's_order": {"agree": 1, "disagree": 0}, "mean_difference": -9.5, "mean_absolute_difference_as_percent_of_the_mean_size": 1.1, "mean_absolute_difference_in_changes_between_members_as_percent_of_their_mean_size": 3.4}, "RPBE against r²SCAN": {"on_each_member's_sign": {"agree": 2, "disagree": 0}, "on_each_pair's_order": {"agree": 1, "disagree": 0}, "mean_difference": -18.5, "mean_absolute_difference_as_percent_of_the_mean_size": 2.2, "mean_absolute_difference_in_changes_between_members_as_percent_of_their_mean_size": 9.7}}}]}